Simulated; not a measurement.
{"formula": "Ba6Nb2O11", "space_group": "P1", "property": "effective masses", "method": {"name": "r²SCAN without spin–orbit coupling or phonons, as the bare bands' conductivity masses, averaged over each edge's carriers at 300 K", "program": "The DFT code and BoltzTraP2 26.3.1", "known_error": "We have no test on bands as narrow as its holes', whose masses depend strongly on the functional, and whose real carriers often hop as small polarons, while in our tests the electrons' masses of 12 semiconductors were 8% off HSE06's."}, "notes": ["A carrier's mass is the harmonic mean over directions.", "The distance to the next band is the least at one k-point, among the states within 0.1 eV of the edge.", "Values are capped at 50 mₑ. A heavier mass is only rough, and the interpolation's noise can make it far too light.", "Coordinates of k are in the reciprocal axes of the conventional cell.", "The remaining notes are on the crystal's structure and ground state.", "In a wide-gap oxide of Ti, V, Nb, Ta, Mo or W, the gap in r²SCAN is typically 0 to 15% below the measured edge of absorption, by our tests."], "caution": "Some of these results are doubtful; see the notes after them.", "structure": {"cell": {"a": 6.188, "b": 6.196, "c": 20.402, "alpha": 91.09, "beta": 97.44, "gamma": 119.54}, "sites": [["Ba", "1a", 0, 0, 0], ["Ba", "1a", 0.0391, 0.4949, 0.6838], ["Ba", "1a", 0.1097, 0.0774, 0.1837], ["Ba", "1a", 0.1797, 0.0384, 0.3732], ["Ba", "1a", 0.2681, 0.6294, 0.8735], ["Ba", "1a", 0.3885, 0.1807, 0.7159], ["Ba", "1a", 0.4752, 0.7615, 0.2161], ["Ba", "1a", 0.5282, 0.7223, 0.4058], ["Ba", "1a", 0.6174, 0.2939, 0.9053], ["Ba", "1a", 0.659, 0.8078, 0.5894], ["Ba", "1a", 0.7249, 0.3666, 0.0888], ["Ba", "1a", 0.9385, 0.4379, 0.5006], ["Nb", "1a", 0.2952, 0.1173, 0.5447], ["Nb", "1a", 0.3641, 0.6821, 0.0447], ["Nb", "1a", 0.7561, 0.3992, 0.2947], ["Nb", "1a", 0.8281, 0.8347, 0.7946], ["O", "1a", 0.0058, 0.5313, 0.3712], ["O", "1a", 0.0275, 0.4567, 0.9885], ["O", "1a", 0.1259, 0.8378, 0.6024], ["O", "1a", 0.1973, 0.9927, 0.8256], ["O", "1a", 0.1991, 0.7991, 0.1048], ["O", "1a", 0.2346, 0.3456, 0.6014], ["O", "1a", 0.3136, 0.4092, 0.1038], ["O", "1a", 0.3648, 0.8955, 0.4895], ["O", "1a", 0.4165, 0.9578, 0.9868], ["O", "1a", 0.4411, 0.4004, 0.2946], ["O", "1a", 0.4591, 0.6219, 0.7634], ["O", "1a", 0.4641, 0.387, 0.4854], ["O", "1a", 0.5226, 0.5571, 0.985], ["O", "1a", 0.5734, 0.0609, 0.3259], ["O", "1a", 0.6245, 0.2343, 0.6042], ["O", "1a", 0.7032, 0.9018, 0.0988], ["O", "1a", 0.7678, 0.9583, 0.8715], ["O", "1a", 0.8066, 0.2653, 0.2181], ["O", "1a", 0.8288, 0.5202, 0.7948], ["O", "1a", 0.8851, 0.738, 0.2636], ["O", "1a", 0.8872, 0.01, 0.7181], ["O", "1a", 0.9589, -0.0014, 0.4858]], "relaxed_in": "r²SCAN", "starting_structure": "a guess, made by putting other elements into another crystal's structure, and relaxing or resizing it with learned potentials"}, "values": {"electron_mass_mₑ": 2.3, "electron_masses_by_direction_mₑ": {"at 30° from the normal to the ac plane": 1.1, "at 30° from a": 2.9, "at 5° from the normal to the ab plane": 31}, "electron_density_of_states_mass_mₑ": 2.9, "effective_density_of_conduction_states_at_300_K_per_cm3": 1.2e+20, "conduction_bottom_at": "zone-boundary point k = (−0.5, 0.5, 0.5)", "distance_to_the_next_conduction_band_eV": 0.01, "hole_mass_mₑ": 11, "hole_masses_by_direction_mₑ": {"at 27° from b": 5.6, "at 28° from the normal to the bc plane": 9.6, "normal to the ab plane": "over 50"}, "hole_density_of_states_mass_mₑ": 14, "effective_density_of_valence_states_at_300_K_per_cm3": 1.4e+21, "valence_top_at": "zone-boundary point k = (0, 0.5, −0.5)", "distance_to_the_next_valence_band_eV": 0.0}, "ground_state": {"method": "r²SCAN", "program": "dft", "energy_above_hull_meV_per_atom": 0, "magnetic_order": "none"}, "notes_on_the_results": {"notes": ["Holes, whose edge lies at the zone-boundary point k = (0, 0.5, −0.5): 5.64 mₑ at 27° from b, 9.59 at 28° from the normal to the bc plane and 400 normal to the ab plane, with a harmonic mean of 10.6. Their density-of-states mass, with all bands and valleys, is 14.5 mₑ. At the edge's own wavevector, the next band lies 0.03 eV lower. Among the states within 0.1 eV of the edge, that vertical distance falls to zero.", "HSE06 puts the valence top at zone-boundary point k = (0.5, 0, −0.5), so the holes' masses may differ from these."]}, "run_times": {"this_property": ["r²SCAN single point with band energies, 5 runs (38 atoms, 16 k-points): from 50 s (bands at 43 k-points) to 3.9 min (bands at 320 k-points) on 16 vCPUs (AMD EPYC), summing to 15 min.", "BoltzTraP2, band interpolation and Boltzmann transport (38 atoms, 19 bands, 569 irreducible k-points): 7 s on 4 vCPUs (Intel Xeon).", "Together these used 4.0 vCPU-hours."]}}